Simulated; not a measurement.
{"material": "R-3c LaAlO₃(11-20) on R-3c PrAlO₃(10-14)", "family": "junctions of semiconductors and insulators", "design": {"substrate": "PrAlO3", "film": "LaAlO3", "fit": 1}, "method": "One abrupt interface between two stoichiometric slabs in vacuum, at 0 K, with the film strained to the substrate. Indices are on the axes of each space group's standard setting. Each crystal was relaxed beforehand in r²SCAN+rVV10 in VASP. The learned potential PET-MAD ranked its faces and endings, and with D3 chose the arrangement, and but for magnetic metals and some other magnets set the film's thinning and inner displacements and each slab's far face, which DFT holds as they are. r²SCAN+rVV10 in our DFT code (PAW, 480 eV, dipole correction) relaxed up to 6 Å on each side of the interface, and the same atoms of each slab alone, for up to three pairs of endings. The values are those of the pair with the highest work of separation less the cost of its two cuts, which is the potential's less what the bare slabs gain in DFT. Band edges are those of the unstrained bulk crystals in HSE06, plus any spin–orbit shift from r²SCAN in VASP, lined up by the atoms' potentials in each slab's middle, and followed to the interface along any field there.", "check_against_measurements": {"summary": "The valence offsets were compared with published measurements on 103 pairs, whatever face was measured, and the conduction offsets on 40, many of them derived from measured gaps. They were 0.91 and 0.93 eV off (root mean square). Half of the valence offsets were within 0.38 eV, but 19 missed by over 1 eV, and the worst by 3.9 eV. Sorted afterwards, those with a face that is said to be made neutral by a partly filled plane, or with a warning of a field, did no better than predicting no change, and those with a gap of over 6 eV were about 1.2 eV off. The work and the dipole are unchecked. About a fifth of the library was added after this comparison: most of its magnets, ordered alloys and semimetals, every crystal of over 24 atoms, and those with Pr, Nd or a noble gas.", "properties": {"valence offset": {"bar": "missed, with a mean error in a change of 0.92 eV, against a bar of 0.35 and 1.76 for predicting no change", "least_change_taken_as_resolved": "0.95 eV"}, "conduction offset": {"bar": "missed, with a mean error in a change of 0.70 eV, against a bar of 0.35 and 1.42 for predicting no change", "least_change_taken_as_resolved": "0.95 eV"}}}, "warnings": ["The 4f electrons of Pr are held in the core, as for a trivalent atom, by pslibrary's PAW files with an added f projector that was set by agreement with VASP.", "In real PrAlO₃, 4f levels can lie inside this gap, which may then be narrower by over 1 eV, with a higher valence edge, and neither code has them.", "Nothing tests how far the two crystals would react in time, or whether this interface could be grown. Other faces, endings or oxygen contents can give very different values."], "caution": "Some of these results are doubtful; see the notes after them.", "substrate": {"formula": "PrAlO3", "space_group": "R-3c", "lattice_lengths_A": [5.335, 5.335, 12.949], "face": "(10-14)", "cells_in_the_ending": 1, "outer_planes_before_relaxing": "O₂, Pr₂Al₂O₂ at 1.2 Å, O₄ at 2.5 Å (the cut goes through a plane of O₄, and leaves it partly filled, with O₂)", "on_the_relaxed_bare_face": "each element's outermost atom lies at a depth of 0.0 Å for O, 1.0 Å for Pr and 1.1 Å for Al", "hse06_gap_eV": 5.44, "r2scan_rvv10_gap_without_spin_orbit_coupling_eV": 4.48, "spin_orbit_coupling_included": true, "bare_ionisation_energy_eV": 7.9, "bare_electron_affinity_eV": 2.45}, "film": {"formula": "LaAlO3", "space_group": "R-3c", "lattice_lengths_A": [5.35, 5.35, 13.066], "face": "(11-20)", "cells_in_the_ending": 1, "outer_planes_before_relaxing": "O₂, La₂Al₂O at 1.2 Å, O at 1.4 Å, O₄ at 2.6 Å (the cut goes through a plane of O₄, and leaves it partly filled, with O₂)", "on_the_relaxed_bare_face": "each element's outermost atom lies at a depth of 0.0 Å for O, 0.9 Å for La and 1.1 Å for Al", "note": "The lattice lengths are the unstrained crystal's, and the bare levels the strained film's.", "hse06_gap_eV": 5.24, "r2scan_rvv10_gap_without_spin_orbit_coupling_eV": 4.34, "spin_orbit_coupling_included": true, "bare_ionisation_energy_eV": 7.55, "bare_electron_affinity_eV": 2.31}, "fit": "1 cell of LaAlO₃(11-20) on 1 of PrAlO₃(10-14), with [1-10-1] along [1-210], in 40.1 Å² and 140 atoms; the film is strained by −0.1% and −0.5% in the plane and +0.3% along its normal", "values": {"valence_offset_eV": 0.19, "conduction_offset_eV": -0.01, "work_of_separation_J_per_m2": 3.71, "shortest_distance_across_A": 1.89, "interface_dipole_eV": -0.15, "alignment": "between types I and II, as the two conduction edges are nearly level"}, "standard_errors": {"work_of_separation_J_per_m2": 0.04, "valence_offset_eV": 0.02, "conduction_offset_eV": 0.02, "interface_dipole_eV": 0.02}, "definitions": {"valence_offset_eV": "The film's valence edge less the substrate's.", "conduction_offset_eV": "The film's conduction edge less the substrate's.", "work_of_separation_J_per_m2": "The energy to part the interface into two relaxed slabs, with the film still strained.", "shortest_distance_across_A": "The shortest distance between an atom of the substrate and one of the film.", "interface_dipole_eV": "How far joining raises the film's levels against the substrate's, from where a common vacuum level puts them.", "standard_errors": "Rough allowances for tied endings, a field in a slab, charge in r²SCAN's bands or a semimetal's gap on the k-mesh. They aren't statistical, and leave out the method's own error."}, "search": ["the learned potential PET-MAD, with D3's dispersion, relaxed 32 placings of 3 pairs of endings, and has a work of separation of 3.86 J/m² for this one", "PrAlO₃ ends, before relaxing and in one cell of its face, in O₂, Pr₂Al₂O₂ at 1.2 Å, O₄ at 2.5 Å (the cut goes through a plane of O₄, and leaves it partly filled, with O₂)", "LaAlO₃ ends, before relaxing and in one cell of its face, in O₂, La₂Al₂O at 1.2 Å, O at 1.4 Å, O₄ at 2.6 Å (the cut goes through a plane of O₄, and leaves it partly filled, with O₂)", "the potential has no spin, and was given La in place of Pr"], "other_endings": ["in the same DFT with LaAlO₃ ending in O₂, La₂Al₂O at 1.4 Å, O at 1.6 Å, O₄ at 2.8 Å (the cut goes through a plane of O₄, and leaves it partly filled, with O₂), which ranks 0.01 J/m² behind: valence offset +0.15 eV, conduction offset −0.06 eV, dipole −0.10 eV and work of separation 3.79 J/m², with a bare ionisation energy of 7.65 eV for LaAlO₃ and O–Al nearest across (its joined cell's furthest atom, of O, moved 0.22 Å)", "in the same DFT with LaAlO₃ ending in O₂, La₂Al₂O at 1.4 Å, O at 1.6 Å, O₄ at 2.8 Å (the cut goes through a plane of O₄, and leaves it partly filled, with O₂), which ranks 0.15 J/m² behind: valence offset +0.13 eV, conduction offset −0.07 eV, dipole −0.20 eV and work of separation 3.71 J/m², with a bare ionisation energy of 7.57 eV for LaAlO₃ and O–Al nearest across (its joined cell's furthest atom, of O, moved 2.66 Å; less sure, for a rearranged joined cell and a rearranged bare slab)", "another pair of endings ties with the first, in this ranking or in the potential's alone, so its values could have come first"], "bonding": "shortest distance across 1.89 Å (O–Al, the film's atom first); contacts within 1.17 times their covalent radii and 0.7 Å of both atoms' shortest: O–Al 5.0 per nm² at 1.89 Å, Al–O 5.0 per nm² at 1.90 Å, O–Pr 5.0 per nm² at 2.57–2.75 Å, La–O 5.0 per nm² at 2.62–2.75 Å", "structure": {"cell_A": [[5.335, 0.0, 0.0], [0.0, 7.522, 0.0], [0.0, 0.0, 50.4]], "symbols": "O O Pr Pr Al Al O O O O O O Pr Pr Al Al O O O O O O Pr Pr Al Al O O O O O O Pr Pr Al Al O O O O O O Pr Pr Al Al O O O O O O Pr Pr Al Al O O O O O O Pr Pr Al Al O O O O O O O La La Al Al O O O O O O La La Al Al O O O O O O La La Al Al O O O O O O La La Al Al O O O O O O La La Al Al O O O O O O La La Al Al O O O O O O La La Al Al O O O", "substrate_atoms": 70, "positions_from_the_learned_potential_A": [[1.67, 3.67, 6.82], [3.66, 7.43, 6.83], [2.66, 1.77, 7.78], [2.68, 5.53, 7.78], [5.12, 7.42, 7.92], [0.21, 3.66, 7.92], [0.04, 1.77, 7.8], [5.29, 5.53, 7.79], [3.9, 3.61, 8.94], [1.43, 7.37, 8.94], [4.14, 7.47, 9.43], [1.19, 3.7, 9.43], [5.32, 5.53, 10.54], [0.01, 1.77, 10.54], [2.67, 3.66, 10.52], [2.66, 7.42, 10.52], [2.77, 5.54, 10.52], [2.57, 1.78, 10.52], [1.21, 7.33, 11.73], [4.12, 3.57, 11.73], [1.46, 3.77, 12.01], [3.87, 0.01, 12.01], [2.67, 1.79, 13.2], [2.67, 5.55, 13.2], [-0.0, 7.43, 13.2], [0.0, 3.67, 13.2], [0.22, 1.79, 13.2], [5.11, 5.55, 13.2], [3.89, 3.52, 14.42], [1.44, 7.29, 14.42], [4.11, 0.08, 14.64], [1.22, 3.84, 14.64], [-0.0, 5.57, 15.85], [0.0, 1.81, 15.85], [2.67, 3.69, 15.85], [2.67, 7.45, 15.85], [2.89, 5.57, 15.85], [2.45, 1.81, 15.85], [1.22, 7.31, 17.07], [4.11, 3.55, 17.07], [1.44, 3.86, 17.29], [3.89, 0.1, 17.29], [2.67, 1.83, 18.5], [2.67, 5.6, 18.5], [-0.0, 7.48, 18.5], [-0.0, 3.72, 18.5], [0.22, 1.83, 18.5], [5.11, 5.6, 18.5], [3.93, 3.59, 19.76], [1.41, 7.37, 19.76], [4.09, 0.08, 19.92], [1.25, 3.83, 19.92], [5.33, 5.61, 21.18], [0.0, 1.85, 21.18], [2.66, 3.73, 21.17], [2.67, 7.48, 21.17], [2.8, 5.6, 21.15], [2.54, 1.84, 21.19], [1.27, 7.39, 22.44], [4.07, 3.67, 22.44], [1.4, 3.82, 22.57], [3.94, 0.01, 22.57], [2.67, 1.85, 23.84], [2.67, 5.61, 23.84], [0.0, 7.49, 23.84], [0.01, 3.72, 23.84], [0.09, 1.85, 23.79], [5.26, 5.61, 23.88], [3.95, 3.64, 25.11], [1.4, 7.48, 25.11], [4.35, 3.75, 43.58], [1.0, 7.48, 43.57], [2.68, 1.85, 42.66], [0.01, 1.85, 42.64], [0.01, 5.61, 42.6], [2.46, 7.51, 42.48], [2.89, 3.72, 42.48], [2.68, 5.61, 42.56], [1.25, 3.69, 41.46], [4.11, 0.01, 41.45], [1.49, 0.02, 40.97], [3.87, 3.68, 40.97], [0.01, 5.61, 39.97], [2.68, 5.61, 39.87], [2.68, 1.85, 39.85], [0.01, 3.74, 39.88], [0.01, 7.48, 39.88], [0.01, 1.85, 39.79], [3.9, 7.42, 38.65], [1.45, 3.8, 38.66], [4.14, 3.8, 38.4], [1.22, 7.41, 38.4], [2.68, 1.85, 37.33], [0.01, 1.85, 37.2], [0.01, 5.61, 37.19], [2.68, 7.49, 37.2], [2.68, 3.73, 37.19], [2.68, 5.61, 37.06], [1.27, 3.64, 35.93], [4.08, 0.06, 35.93], [1.42, 0.06, 35.78], [3.94, 3.64, 35.78], [0.01, 5.61, 34.65], [2.68, 5.61, 34.52], [2.68, 1.85, 34.51], [0.01, 3.73, 34.51], [0.01, 7.49, 34.51], [0.01, 1.85, 34.38], [3.94, 7.4, 33.24], [1.42, 3.82, 33.24], [4.08, 3.82, 33.1], [1.27, 7.4, 33.1], [2.68, 1.85, 31.96], [0.01, 1.85, 31.84], [0.01, 5.61, 31.83], [2.68, 7.49, 31.83], [2.68, 3.73, 31.83], [2.68, 5.61, 31.7], [1.28, 3.66, 30.56], [4.08, 0.05, 30.57], [1.41, 0.04, 30.44], [3.95, 3.64, 30.44], [5.32, 5.61, 29.26], [2.67, 5.61, 29.17], [2.67, 1.85, 29.16], [0.01, 3.72, 29.17], [0.01, 7.5, 29.17], [0.03, 1.85, 29.07], [3.95, 7.46, 27.9], [1.4, 3.81, 27.9], [4.07, 3.76, 27.77], [1.28, 7.4, 27.77], [2.62, 1.85, 26.57], [0.01, 1.85, 26.5], [0.0, 5.61, 26.5], [2.67, 7.48, 26.5], [2.67, 3.73, 26.5], [2.73, 5.61, 26.43], [1.28, 3.73, 25.23], [4.07, 0.05, 25.23]], "relaxed_positions_A": [[1.67, 3.67, 6.82], [3.66, 7.43, 6.83], [2.66, 1.77, 7.78], [2.68, 5.53, 7.78], [5.12, 7.42, 7.92], [0.21, 3.66, 7.92], [0.04, 1.77, 7.8], [5.29, 5.53, 7.79], [3.9, 3.61, 8.94], [1.43, 7.37, 8.94], [4.14, 7.47, 9.43], [1.19, 3.7, 9.43], [5.32, 5.53, 10.54], [0.01, 1.77, 10.54], [2.67, 3.66, 10.52], [2.66, 7.42, 10.52], [2.77, 5.54, 10.52], [2.57, 1.78, 10.52], [1.21, 7.33, 11.73], [4.12, 3.57, 11.73], [1.46, 3.77, 12.01], [3.87, 0.01, 12.01], [2.67, 1.79, 13.2], [2.67, 5.55, 13.2], [0.0, 7.43, 13.2], [0.0, 3.67, 13.2], [0.22, 1.79, 13.2], [5.11, 5.55, 13.2], [3.89, 3.52, 14.42], [1.44, 7.29, 14.42], [4.11, 0.08, 14.64], [1.22, 3.84, 14.64], [0.0, 5.57, 15.85], [0.0, 1.81, 15.85], [2.67, 3.69, 15.85], [2.67, 7.45, 15.85], [2.89, 5.57, 15.85], [2.45, 1.81, 15.85], [1.22, 7.31, 17.07], [4.11, 3.55, 17.07], [1.44, 3.86, 17.29], [3.89, 0.1, 17.29], [2.67, 1.83, 18.5], [2.67, 5.6, 18.5], [0.0, 7.48, 18.5], [0.0, 3.72, 18.5], [0.22, 1.83, 18.5], [5.11, 5.6, 18.5], [3.89, 3.56, 19.73], [1.44, 7.35, 19.73], [4.11, 0.12, 19.94], [1.22, 3.86, 19.95], [5.33, 5.61, 21.16], [-0.0, 1.86, 21.16], [2.67, 3.74, 21.16], [2.67, 7.48, 21.16], [2.87, 5.61, 21.13], [2.47, 1.85, 21.2], [1.23, 7.34, 22.39], [4.11, 3.64, 22.38], [1.45, 3.9, 22.6], [3.89, 0.07, 22.6], [2.67, 1.87, 23.81], [2.68, 5.64, 23.82], [0.0, 7.51, 23.82], [0.01, 3.74, 23.82], [0.17, 1.86, 23.75], [5.18, 5.62, 23.87], [3.91, 3.6, 25.05], [1.45, 7.46, 25.05], [4.36, 3.77, 43.59], [1.0, 7.49, 43.59], [2.68, 1.87, 42.68], [0.02, 1.87, 42.66], [0.02, 5.63, 42.62], [2.47, 7.53, 42.5], [2.9, 3.73, 42.5], [2.69, 5.63, 42.57], [1.25, 3.71, 41.48], [4.11, 0.03, 41.47], [1.49, 0.03, 40.99], [3.88, 3.7, 40.99], [0.02, 5.63, 39.99], [2.69, 5.63, 39.89], [2.69, 1.87, 39.87], [0.02, 3.76, 39.9], [0.02, 7.5, 39.89], [0.02, 1.87, 39.81], [3.91, 7.44, 38.67], [1.46, 3.82, 38.67], [4.15, 3.82, 38.41], [1.23, 7.43, 38.42], [2.68, 1.87, 37.35], [0.02, 1.87, 37.22], [0.02, 5.63, 37.21], [2.69, 7.51, 37.21], [2.69, 3.75, 37.21], [2.69, 5.63, 37.08], [1.28, 3.66, 35.94], [4.09, 0.08, 35.94], [1.42, 0.08, 35.8], [3.95, 3.66, 35.8], [0.02, 5.63, 34.66], [2.68, 5.63, 34.54], [2.69, 1.87, 34.53], [0.02, 3.75, 34.53], [0.02, 7.51, 34.53], [0.02, 1.87, 34.4], [3.95, 7.42, 33.26], [1.42, 3.84, 33.26], [4.09, 3.84, 33.12], [1.28, 7.42, 33.12], [2.68, 1.87, 31.98], [0.02, 1.87, 31.85], [0.02, 5.63, 31.84], [2.69, 7.51, 31.85], [2.69, 3.75, 31.85], [2.69, 5.63, 31.72], [1.27, 3.68, 30.59], [4.1, 0.09, 30.59], [1.43, 0.06, 30.43], [3.94, 3.65, 30.43], [5.3, 5.63, 29.28], [2.68, 5.63, 29.17], [2.68, 1.87, 29.16], [0.02, 3.74, 29.17], [0.01, 7.51, 29.17], [0.06, 1.87, 29.05], [3.93, 7.49, 27.92], [1.44, 3.87, 27.92], [4.1, 3.77, 27.74], [1.27, 7.39, 27.74], [2.58, 1.87, 26.57], [0.01, 1.88, 26.49], [0.01, 5.63, 26.48], [2.68, 7.5, 26.49], [2.68, 3.75, 26.48], [2.78, 5.63, 26.39], [1.24, 3.78, 25.25], [4.11, 0.13, 25.25]], "largest_force_eV_per_A": 0.046}, "notes_on_the_results": {"warnings": ["PrAlO₃'s bare levels, and so the dipole, are those of its partly filled plane, and may be far from a real surface's. So may the line-up, where the crystals hardly bond.", "LaAlO₃'s bare levels, and so the dipole, are those of its partly filled plane, and may be far from a real surface's. So may the line-up, where the crystals hardly bond."]}, "run_times": ["structure search with the learned potential PET-MAD and D3 (140 atoms): 503 s on 16 vCPUs (AMD EPYC).", "r²SCAN+rVV10 potentials and edges of a bulk crystal in our DFT code, 2 runs (10 atoms): 9 to 10 s each on 16 vCPUs (AMD EPYC, Intel Xeon).", "HSE06 band edges of a bulk crystal in our DFT code (10 atoms): 59 s on 16 vCPUs (AMD EPYC).", "HSE06 band edges of a bulk crystal in our DFT code (10 atoms): 6 s on 16 vCPUs (AMD EPYC).", "r²SCAN+rVV10 relaxation of a slab in our DFT code, 7 runs (70 to 140 atoms): 36 to 220 s each on 16 vCPUs (AMD EPYC, Intel Xeon).", "r²SCAN+rVV10 single point of a slab in our DFT code, 7 runs (70 to 140 atoms): 26 to 209 s each on 16 vCPUs (AMD EPYC)."]}